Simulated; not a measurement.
{"formula": "Fr2SrTa2O7", "space_group": "I4/mmm", "property": "Bader charges", "method": {"name": "r²SCAN, with Bader's analysis of the density", "program": "our DFT code", "known_error": "In our tests on over 100 crystals, our DFT code's and VASP's mean charges of an element differed by 0.01 e in the median, and by about 0.3 e at most, in perchlorates, where our DFT code's match a calculation with all the electrons."}, "notes": ["Sites are numbered by element in the order of the structure's list, and are given only where an element's atoms differ by 0.05 e or more.", "A Bader charge is not an oxidation state: in a salt it's usually smaller, and in an alloy it also counts how the atoms share the space.", "Our own script averages the atoms' charges, and gives any maximum of the density on a bond between two like atoms of a non-metal or metalloid to those atoms.", "The values leave out spin–orbit coupling.", "The remaining notes are on the crystal's structure and ground state.", "Nearly all the compounds of Fr from which the hull is built are copies of like elements' compounds, so a missing competing phase is likelier than usual.", "The gap in r²SCAN is typically 20 to 30% too narrow, by our tests."], "values": {"mean_charges_e": {"Fr": 0.86, "Sr": 1.65, "Ta": 3.0, "O": -1.34}, "charges_of_unlike_sites_e": {"O1": -1.4, "O2": -1.29, "O3": -1.34}, "mean_basin_volumes_Å3": {"Fr": 36.5, "Sr": 15.8, "Ta": 9.1, "O": 14.0}}, "structure": {"cell": {"a": 4.017, "c": 25.397}, "sites": [["Fr", "4e", 0, 0, 0.1875], ["Sr", "2a", 0, 0, 0], ["Ta", "4e", 0, 0, 0.4181], ["O", "2b", 0, 0, 0.5], ["O", "4e", 0, 0, 0.3451], ["O", "8g", 0, 0.5, 0.0746]], "relaxed_in": "r²SCAN", "starting_structure": "a guess, made by putting other elements into another crystal's structure, with its cell estimated from like compounds, by learned potentials and a fit to DFT's volumes"}, "ground_state": {"method": "r²SCAN", "program": "our DFT code", "energy_above_hull_meV_per_atom": 0, "magnetic_order": "none"}, "run_times": {"this_property": ["Our DFT code, r²SCAN single point with Bader charges (12 atoms, 243 k-points): 35 s on 4 vCPUs (Intel Xeon)."]}}